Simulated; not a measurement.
{"material": "F-43m NiMnSb(100) on F-43m BP(110)", "family": "metals on semiconductors and insulators", "design": {"substrate": "BP", "film": "NiMnSb", "fit": 1}, "method": "One abrupt interface between two stoichiometric slabs in vacuum, at 0 K, with the film strained to the substrate. Indices are on the axes of each space group's standard setting. Each crystal was relaxed beforehand in r²SCAN+rVV10 in VASP. The learned potential PET-MAD ranked its faces and endings, and with D3 chose the arrangement, and but for magnetic metals and some other magnets set the film's thinning and inner displacements and each slab's far face, which DFT holds as they are. r²SCAN+rVV10 in our DFT code (PAW, 480 eV, dipole correction) relaxed up to 6 Å on each side of the interface, and the same atoms of each slab alone, for up to three pairs of endings. The values are those of the pair with the highest work of separation less the cost of its two cuts, which is the potential's less what the bare slabs gain in DFT. Band edges are those of the unstrained bulk crystals in HSE06, plus any spin–orbit shift from r²SCAN in VASP, lined up by the atoms' potentials in each slab's middle, and followed to the interface along any field there.", "check_against_measurements": {"summary": "The barriers were compared with published measurements on 249 pairs, whatever face was measured and with a pair's two barriers related by its measured gap, and were 0.45 eV off for electrons and 0.53 for holes (root mean square), with the largest misses on wide gaps. Their differences between two substrates under one metal beat predicting none, though for electrons only narrowly without the gaps of over 5 eV, but those between two metals on one substrate didn't: they were 0.44 eV off against 0.38, though 70% of those measured at 0.2 eV or more had the right sign. The works were compared with those of 62 pairs, mostly from liquid drops on ceramics or glass and then raised by 28% (the median by which the solid metals' calculated surface energies exceed their liquids' measured surface tensions), and were 0.76 J/m² too high on average, most of all on nitrides, SiC and diamond, and their differences were worse than predicting none (1.04 against 0.54 J/m²). The dipole is unchecked. Where two metals' barriers were calculated to differ by 0.65 eV or more, the measured difference was typically a third of that, so a ranking of metals is the calculation's, and may not hold in real contacts. The 25 electron barriers that were calculated at 0.6 eV or less, with 1.5 eV or more for holes, were 0.5 eV too low on average. About a fifth of the library was added after this comparison: most of its magnets, ordered alloys and semimetals, every crystal of over 24 atoms, and those with Pr, Nd or a noble gas. Eleven electron barriers with those metals, seven of them Cr's, were then 0.77 eV off, or 0.43 without Cr on BN, which was 2.2 eV too low. Three more were stopped unfinished.", "properties": {"electron barrier": {"bar": "missed, with an error in a change of substrate of 0.63 eV, against a bar of 0.40 and 1.31 for predicting no change", "least_change_taken_as_resolved": "0.65 eV"}, "hole barrier": {"bar": "missed, with an error in a change of substrate of 0.80 eV, against a bar of 0.40 and 1.71 for predicting no change", "least_change_taken_as_resolved": "0.8 eV"}}, "failed": {"a barrier's change between two metals on one substrate": "an error of 0.44 eV, against a bar of 0.40 and 0.38 for predicting no change", "work of separation": "an error in a change of 1.04 J/m², against a bar of 0.45 and 0.54 for predicting no change"}}, "known_limit": "Against measurements of liquid metals on crystals with a gap, this method's works of separation did worse than predicting no change. They are those of ideal, clean faces, and can be many times the measured ones, above all on diamond, SiC and nitrides. Our DFT code often warns that a k-mesh, which is shifted off Γ, lacks the crystal's symmetry. For 107 bulk crystals with that warning, the HSE06 gaps were within 0.1 eV of VASP's. Its effect on the slabs is untested.", "warnings": ["r²SCAN often makes a magnetic metal's moments too large, as it may NiMnSb's.", "Nothing tests how far the two crystals would react in time, or whether this interface could be grown. Other faces, endings or oxygen contents can give very different values."], "substrate": {"formula": "BP", "space_group": "F-43m", "lattice_lengths_A": [4.527, 4.527, 4.527], "face": "(110)", "cells_in_the_ending": 1, "outer_planes_before_relaxing": "BP, BP at 1.6 Å", "on_the_relaxed_bare_face": "each element's outermost atom lies at a depth of 0.0 Å for P and 0.5 Å for B", "hse06_gap_eV": 1.95, "r2scan_rvv10_gap_without_spin_orbit_coupling_eV": 1.38, "spin_orbit_coupling_included": false, "bare_ionisation_energy_eV": 6.09, "bare_electron_affinity_eV": 4.14}, "film": {"formula": "NiMnSb", "space_group": "F-43m", "lattice_lengths_A": [5.867, 5.867, 5.867], "face": "(100)", "cells_in_the_ending": 1, "outer_planes_before_relaxing": "Ni, MnSb at 1.5 Å, Ni at 2.9 Å", "on_the_relaxed_bare_face": "each element's outermost atom lies at a depth of 0.0 Å for Ni, 1.3 Å for Sb and 1.3 Å for Mn", "note": "The lattice lengths are the unstrained crystal's, and the bare levels the strained film's.", "bare_work_function_eV": 3.88}, "fit": "5 cells of NiMnSb(100) on 6 of BP(110), with [031] along [001], in 86.9 Å² and 228 atoms; the film is strained by +3.5% and −2.4% in the plane and −0.6% along its normal", "values": {"electron_barrier_eV": 1.4, "hole_barrier_eV": 0.55, "work_of_separation_J_per_m2": 2.32, "shortest_distance_across_A": 1.95, "interface_dipole_eV": -1.65}, "standard_errors": {}, "definitions": {"electron_barrier_eV": "The substrate's conduction edge less the Fermi level.", "hole_barrier_eV": "The Fermi level less the substrate's valence edge.", "work_of_separation_J_per_m2": "The energy to part the interface into two relaxed slabs, with the film still strained.", "shortest_distance_across_A": "The shortest distance between an atom of the substrate and one of the film.", "interface_dipole_eV": "How far joining raises the film's levels against the substrate's, from where a common vacuum level puts them."}, "search": ["the learned potential PET-MAD, with D3's dispersion, relaxed 32 placings of 2 pairs of endings, and has a work of separation of 2.62 J/m² for this one", "BP ends, before relaxing and in one cell of its face, in BP, BP at 1.6 Å", "NiMnSb ends, before relaxing and in one cell of its face, in Ni, MnSb at 1.5 Å, Ni at 2.9 Å", "the potential has no spin, and was given Ti in place of Mn", "in the search, magnetic NiMnSb kept its bulk's structure throughout"], "other_endings": ["in the same DFT with NiMnSb ending in MnSb, Ni at 1.5 Å, MnSb at 2.9 Å, which ranks 1.07 J/m² behind: electron barrier 1.16 eV, hole barrier 0.79 eV, dipole −1.01 eV and work of separation 1.27 J/m², with a bare work function of 4.29 eV for NiMnSb and Mn–B nearest across (its joined cell's furthest atom, of Sb, moved 0.58 Å)"], "bonding": "shortest distance across 1.95 Å (Ni–B, the film's atom first); contacts within 1.17 times their covalent radii and 0.7 Å of both atoms' shortest: Ni–B 6.9 per nm² at 1.95–2.32 Å, Ni–P 8.1 per nm² at 2.08–2.66 Å, Mn–P 3.5 per nm² at 2.69–2.72 Å", "magnetism": ["bulk NiMnSb is ferromagnetic, with 3.9 µB on Mn and 4.0 µB for each formula unit, which came lowest from 9 collinear starts in VASP's r²SCAN before it was relaxed, by 77 meV for each magnetic atom; longer and non-collinear orders weren't tried, and the real crystal's may differ", "in our DFT code's spheres, which differ from VASP's, its magnetic atoms nearest the interface have 3.6 to 4.0 µB on Mn, against 3.9 µB on Mn at the bare face; inside the slab they have 3.8 µB on Mn", "with spins started as in the bulk, the joined cell has 81.2 µB, and its parts 84.9"], "moments_of_the_structures_atoms_bohr_magnetons": [-0.0, -0.0, -0.0, -0.0, -0.0, -0.0, -0.0, -0.0, -0.0, -0.0, -0.0, -0.0, -0.0, -0.0, -0.0, -0.0, -0.0, -0.0, -0.0, -0.0, -0.0, -0.0, -0.0, -0.0, -0.01, -0.0, -0.04, -0.01, -0.0, -0.0, -0.0, -0.0, -0.0, -0.0, -0.0, -0.0, -0.0, -0.0, -0.0, -0.0, -0.0, -0.0, -0.0, -0.0, -0.0, -0.0, -0.0, -0.0, -0.0, -0.0, -0.0, -0.0, -0.01, 0.0, -0.04, -0.02, -0.0, -0.0, -0.0, -0.0, -0.0, -0.0, -0.0, -0.0, -0.0, -0.0, -0.0, -0.0, -0.0, -0.0, -0.0, -0.0, 0.0, -0.0, -0.0, -0.0, -0.0, -0.0, -0.0, -0.0, -0.01, -0.0, -0.03, 0.01, -0.0, -0.0, -0.0, -0.0, -0.0, -0.0, -0.0, -0.0, -0.0, -0.0, -0.0, -0.0, -0.0, -0.0, -0.0, -0.0, -0.0, -0.0, -0.0, -0.0, -0.0, -0.0, -0.01, -0.0, -0.01, -0.0, -0.08, -0.0, -0.0, -0.0, -0.0, -0.0, -0.0, -0.0, -0.0, -0.0, -0.0, -0.0, -0.0, -0.0, -0.0, -0.0, -0.0, -0.0, -0.0, -0.0, -0.0, -0.0, -0.0, -0.0, -0.0, -0.0, -0.0, -0.0, -0.0, -0.04, -0.0, -0.0, -0.0, -0.0, -0.0, -0.0, -0.0, -0.0, -0.0, -0.0, -0.0, -0.0, -0.0, -0.0, -0.0, -0.0, -0.0, -0.0, -0.0, -0.0, -0.0, -0.0, -0.0, -0.0, -0.01, -0.01, -0.02, -0.02, 4.14, -0.09, 0.12, 3.83, -0.06, 0.21, 3.82, -0.06, 0.21, 3.89, -0.06, 0.22, 4.14, -0.09, 0.13, 3.84, -0.06, 0.22, 3.84, -0.06, 0.02, 4.0, -0.07, 0.12, 4.14, -0.09, 0.12, 3.84, -0.06, 0.2, 3.84, -0.06, 0.14, 3.89, -0.06, -0.23, 4.13, -0.09, 0.13, 3.84, -0.06, 0.22, 3.87, -0.06, 0.15, 3.96, -0.05, 0.09, 4.14, -0.09, 0.12, 3.83, -0.06, 0.21, 3.85, -0.05, 0.19, 3.62, -0.05, 0.4], "structure": {"cell_A": [[0.0, 9.054, 0.0], [-9.603, 0.0, 0.0], [0.0, 0.0, 46.08]], "symbols": "B P B P B P B P B P B P B P B P B P B P B P B P B P B P B P B P B P B P B P B P B P B P B P B P B P B P B P B P B P B P B P B P B P B P B P B P B P B P B P B P B P B P B P B P B P B P B P B P B P B P B P B P B P B P B P B P B P B P B P B P B P B P B P B P B P B P B P B P B P B P B P B P B P B P B P B P B P B P B P B P B P B P B P B P Mn Sb Ni Mn Sb Ni Mn Sb Ni Mn Sb Ni Mn Sb Ni Mn Sb Ni Mn Sb Ni Mn Sb Ni Mn Sb Ni Mn Sb Ni Mn Sb Ni Mn Sb Ni Mn Sb Ni Mn Sb Ni Mn Sb Ni Mn Sb Ni Mn Sb Ni Mn Sb Ni Mn Sb Ni Mn Sb Ni", "substrate_atoms": 168, "positions_from_the_learned_potential_A": [[-4.8, 2.03, 7.14], [-6.4, 1.09, 6.67], [-6.4, 0.0, 8.39], [-4.8, 3.43, 8.42], [-4.8, 2.26, 10.03], [-6.4, 1.13, 10.01], [-6.4, 0.0, 11.62], [-4.8, 3.4, 11.62], [-4.8, 2.26, 13.22], [-6.4, 1.13, 13.22], [-6.4, 0.0, 14.82], [-4.8, 3.4, 14.82], [-4.8, 2.26, 16.42], [-6.4, 1.13, 16.42], [-6.4, 0.0, 18.02], [-4.8, 3.4, 18.02], [-4.8, 2.26, 19.62], [-6.4, 1.13, 19.62], [-6.4, 0.0, 21.22], [-4.8, 3.4, 21.22], [-4.8, 2.26, 22.81], [-6.4, 1.13, 22.82], [-6.41, 0.0, 24.42], [-4.8, 3.37, 24.42], [-4.77, 2.13, 25.97], [-6.45, 1.17, 26.03], [-6.45, 8.9, 27.37], [-4.75, 3.42, 27.35], [-4.8, 6.56, 7.14], [-6.4, 5.61, 6.67], [-6.4, 4.53, 8.39], [-4.8, 7.95, 8.42], [-4.8, 6.79, 10.03], [-6.4, 5.66, 10.01], [-6.4, 4.53, 11.62], [-4.8, 7.92, 11.62], [-4.8, 6.79, 13.22], [-6.4, 5.66, 13.22], [-6.4, 4.53, 14.82], [-4.8, 7.92, 14.82], [-4.8, 6.79, 16.42], [-6.4, 5.66, 16.42], [-6.4, 4.53, 18.02], [-4.8, 7.92, 18.02], [-4.8, 6.79, 19.62], [-6.4, 5.66, 19.62], [-6.4, 4.53, 21.22], [-4.8, 7.92, 21.22], [-4.8, 6.79, 22.83], [-6.4, 5.66, 22.83], [-6.4, 4.52, 24.43], [-4.8, 7.93, 24.44], [-4.8, 6.75, 26.02], [-6.4, 5.7, 26.03], [-6.28, 4.47, 27.48], [-4.86, 7.91, 27.63], [-1.6, 2.03, 7.14], [-3.2, 1.09, 6.67], [-3.2, 0.0, 8.39], [-1.6, 3.43, 8.42], [-1.6, 2.26, 10.03], [-3.2, 1.13, 10.01], [-3.2, 0.0, 11.62], [-1.6, 3.4, 11.62], [-1.6, 2.26, 13.22], [-3.2, 1.13, 13.22], [-3.2, 0.0, 14.82], [-1.6, 3.4, 14.82], [-1.6, 2.26, 16.42], [-3.2, 1.13, 16.42], [-3.2, 0.0, 18.02], [-1.6, 3.4, 18.02], [-1.6, 2.26, 19.62], [-3.2, 1.13, 19.62], [-3.2, 0.0, 21.22], [-1.6, 3.4, 21.22], [-1.6, 2.26, 22.83], [-3.2, 1.13, 22.82], [-3.19, 9.05, 24.4], [-1.61, 3.39, 24.44], [-1.6, 2.27, 26.06], [-3.16, 1.06, 26.05], [-3.21, 8.87, 27.56], [-1.55, 3.35, 27.73], [-1.6, 6.56, 7.14], [-3.2, 5.61, 6.67], [-3.2, 4.53, 8.39], [-1.6, 7.95, 8.42], [-1.6, 6.79, 10.03], [-3.2, 5.66, 10.01], [-3.2, 4.53, 11.62], [-1.6, 7.92, 11.62], [-1.6, 6.79, 13.22], [-3.2, 5.66, 13.22], [-3.2, 4.53, 14.82], [-1.6, 7.92, 14.82], [-1.6, 6.79, 16.42], [-3.2, 5.66, 16.42], [-3.2, 4.53, 18.02], [-1.6, 7.92, 18.02], [-1.6, 6.79, 19.62], [-3.2, 5.66, 19.62], [-3.2, 4.53, 21.22], [-1.6, 7.92, 21.22], [-1.6, 6.79, 22.81], [-3.2, 5.65, 22.83], [-3.2, 4.52, 24.44], [-1.6, 7.94, 24.39], [-1.6, 6.78, 25.92], [-3.17, 5.65, 26.06], [-3.16, 4.46, 27.61], [-1.56, 7.78, 27.62], [-8.0, 2.03, 7.14], [-9.6, 1.09, 6.67], [-9.6, 0.0, 8.39], [-8.0, 3.43, 8.42], [-8.0, 2.26, 10.03], [-9.6, 1.13, 10.01], [0.0, 0.0, 11.62], [-8.0, 3.4, 11.62], [-8.0, 2.26, 13.22], [0.0, 1.13, 13.22], [0.0, 0.0, 14.82], [-8.0, 3.4, 14.82], [-8.0, 2.26, 16.42], [0.0, 1.13, 16.42], [0.0, 0.0, 18.02], [-8.0, 3.4, 18.02], [-8.0, 2.26, 19.62], [0.0, 1.13, 19.62], [0.0, 0.0, 21.22], [-8.0, 3.4, 21.22], [-8.0, 2.26, 22.81], [-9.6, 1.14, 22.82], [-0.0, 0.02, 24.42], [-8.01, 3.4, 24.4], [-8.02, 2.33, 26.02], [-0.0, 1.17, 26.06], [-0.05, 8.97, 27.49], [-7.99, 3.62, 27.54], [-8.0, 6.56, 7.14], [-9.6, 5.61, 6.67], [-9.6, 4.53, 8.39], [-8.0, 7.95, 8.42], [-8.0, 6.79, 10.03], [-9.6, 5.66, 10.01], [0.0, 4.53, 11.62], [-8.0, 7.92, 11.62], [-8.0, 6.79, 13.22], [0.0, 5.66, 13.22], [0.0, 4.53, 14.82], [-8.0, 7.92, 14.82], [-8.0, 6.79, 16.42], [0.0, 5.66, 16.42], [0.0, 4.53, 18.02], [-8.0, 7.92, 18.02], [-8.0, 6.79, 19.62], [0.0, 5.66, 19.62], [0.0, 4.53, 21.22], [-8.0, 7.92, 21.22], [-8.0, 6.79, 22.83], [-0.0, 5.66, 22.81], [-0.01, 4.52, 24.39], [-8.01, 7.93, 24.43], [-8.03, 6.77, 26.02], [-0.04, 5.68, 25.96], [-0.08, 4.66, 27.58], [-8.09, 7.88, 27.67], [-1.74, 7.96, 39.41], [-8.46, 7.05, 39.41], [-9.42, 8.86, 37.95], [-8.46, 7.05, 36.49], [-1.74, 7.96, 36.49], [-0.78, 6.15, 35.03], [-1.74, 7.96, 33.58], [-8.46, 7.05, 33.58], [-9.42, 8.86, 32.12], [-8.46, 7.05, 30.66], [-1.74, 7.96, 30.66], [-0.78, 6.15, 29.2], [-7.5, 0.72, 39.41], [-4.62, 8.86, 39.41], [-5.58, 1.62, 37.95], [-4.62, 8.86, 36.49], [-7.5, 0.72, 36.49], [-6.54, 7.96, 35.03], [-7.5, 0.72, 33.58], [-4.62, 8.86, 33.58], [-5.58, 1.62, 32.12], [-4.62, 8.86, 30.66], [-7.5, 0.72, 30.66], [-6.54, 7.96, 29.2], [-9.42, 4.34, 39.41], [-6.54, 3.43, 39.41], [-7.5, 5.24, 37.95], [-6.54, 3.43, 36.49], [-9.42, 4.34, 36.49], [-8.46, 2.53, 35.03], [-9.42, 4.34, 33.58], [-6.54, 3.43, 33.58], [-7.5, 5.24, 32.12], [-6.54, 3.43, 30.66], [-9.42, 4.34, 30.66], [-8.46, 2.53, 29.2], [-5.58, 6.15, 39.41], [-2.7, 5.24, 39.41], [-3.66, 7.05, 37.95], [-2.7, 5.24, 36.49], [-5.58, 6.15, 36.49], [-4.62, 4.34, 35.03], [-5.58, 6.15, 33.58], [-2.7, 5.24, 33.58], [-3.66, 7.05, 32.12], [-2.7, 5.24, 30.66], [-5.58, 6.15, 30.66], [-4.62, 4.34, 29.2], [-3.66, 2.53, 39.41], [-0.78, 1.62, 39.41], [-1.74, 3.43, 37.95], [-0.78, 1.62, 36.49], [-3.66, 2.53, 36.49], [-2.7, 0.72, 35.03], [-3.66, 2.53, 33.58], [-0.78, 1.62, 33.58], [-1.74, 3.43, 32.12], [-0.78, 1.62, 30.66], [-3.66, 2.53, 30.66], [-2.7, 0.72, 29.2]], "relaxed_positions_A": [[-4.8, 2.03, 7.14], [-6.4, 1.09, 6.67], [-6.4, 0.0, 8.39], [-4.8, 3.43, 8.42], [-4.8, 2.26, 10.03], [-6.4, 1.13, 10.01], [-6.4, 0.0, 11.62], [-4.8, 3.4, 11.62], [-4.8, 2.26, 13.22], [-6.4, 1.13, 13.22], [-6.4, 0.0, 14.82], [-4.8, 3.4, 14.82], [-4.8, 2.26, 16.42], [-6.4, 1.13, 16.42], [-6.4, 0.0, 18.02], [-4.8, 3.4, 18.02], [-4.8, 2.26, 19.62], [-6.4, 1.13, 19.62], [-6.4, 0.0, 21.22], [-4.8, 3.4, 21.22], [-4.8, 2.27, 22.83], [-6.4, 1.13, 22.83], [-6.42, -0.02, 24.43], [-4.79, 3.4, 24.44], [-4.78, 2.15, 25.98], [-6.45, 1.16, 26.02], [-6.42, 8.98, 27.43], [-4.79, 3.38, 27.42], [-4.8, 6.56, 7.14], [-6.4, 5.61, 6.67], [-6.4, 4.53, 8.39], [-4.8, 7.95, 8.42], [-4.8, 6.79, 10.03], [-6.4, 5.66, 10.01], [-6.4, 4.53, 11.62], [-4.8, 7.92, 11.62], [-4.8, 6.79, 13.22], [-6.4, 5.66, 13.22], [-6.4, 4.53, 14.82], [-4.8, 7.92, 14.82], [-4.8, 6.79, 16.42], [-6.4, 5.66, 16.42], [-6.4, 4.53, 18.02], [-4.8, 7.92, 18.02], [-4.8, 6.79, 19.62], [-6.4, 5.66, 19.62], [-6.4, 4.53, 21.22], [-4.8, 7.92, 21.22], [-4.8, 6.79, 22.83], [-6.4, 5.66, 22.84], [-6.4, 4.56, 24.48], [-4.8, 7.91, 24.46], [-4.78, 6.77, 26.09], [-6.41, 5.69, 26.15], [-6.35, 4.42, 27.6], [-4.77, 8.02, 27.63], [-1.6, 2.03, 7.14], [-3.2, 1.09, 6.67], [-3.2, 0.0, 8.39], [-1.6, 3.43, 8.42], [-1.6, 2.26, 10.03], [-3.2, 1.13, 10.01], [-3.2, 0.0, 11.62], [-1.6, 3.4, 11.62], [-1.6, 2.26, 13.22], [-3.2, 1.13, 13.22], [-3.2, 0.0, 14.82], [-1.6, 3.4, 14.82], [-1.6, 2.26, 16.42], [-3.2, 1.13, 16.42], [-3.2, 0.0, 18.02], [-1.6, 3.4, 18.02], [-1.6, 2.26, 19.62], [-3.2, 1.13, 19.62], [-3.2, 0.0, 21.22], [-1.6, 3.4, 21.22], [-1.6, 2.27, 22.82], [-3.2, 1.13, 22.83], [-3.2, 9.03, 24.41], [-1.6, 3.41, 24.4], [-1.59, 2.26, 25.96], [-3.16, 1.09, 26.02], [-3.13, 9.03, 27.63], [-1.61, 3.25, 27.64], [-1.6, 6.56, 7.14], [-3.2, 5.61, 6.67], [-3.2, 4.53, 8.39], [-1.6, 7.95, 8.42], [-1.6, 6.79, 10.03], [-3.2, 5.66, 10.01], [-3.2, 4.53, 11.62], [-1.6, 7.92, 11.62], [-1.6, 6.79, 13.22], [-3.2, 5.66, 13.22], [-3.2, 4.53, 14.82], [-1.6, 7.92, 14.82], [-1.6, 6.79, 16.42], [-3.2, 5.66, 16.42], [-3.2, 4.53, 18.02], [-1.6, 7.92, 18.02], [-1.6, 6.79, 19.62], [-3.2, 5.66, 19.62], [-3.2, 4.53, 21.22], [-1.6, 7.92, 21.22], [-1.6, 6.78, 22.8], [-3.2, 5.66, 22.84], [-3.19, 4.54, 24.46], [-1.59, 7.93, 24.39], [-1.58, 6.81, 25.96], [-3.16, 5.66, 26.11], [-3.19, 4.43, 27.63], [-1.52, 7.92, 27.62], [-8.0, 2.03, 7.14], [-9.6, 1.09, 6.67], [-9.6, 0.0, 8.39], [-8.0, 3.43, 8.42], [-8.0, 2.26, 10.03], [-9.6, 1.13, 10.01], [0.0, 0.0, 11.62], [-8.0, 3.4, 11.62], [-8.0, 2.26, 13.22], [0.0, 1.13, 13.22], [0.0, 0.0, 14.82], [-8.0, 3.4, 14.82], [-8.0, 2.26, 16.42], [0.0, 1.13, 16.42], [0.0, 0.0, 18.02], [-8.0, 3.4, 18.02], [-8.0, 2.26, 19.62], [0.0, 1.13, 19.62], [0.0, 0.0, 21.22], [-8.0, 3.4, 21.22], [-8.0, 2.27, 22.82], [-9.6, 1.14, 22.82], [0.01, 0.0, 24.4], [-8.0, 3.43, 24.42], [-8.02, 2.31, 25.99], [0.01, 1.16, 25.98], [-0.01, 9.22, 27.63], [-8.04, 3.46, 27.63], [-8.0, 6.56, 7.14], [-9.6, 5.61, 6.67], [-9.6, 4.53, 8.39], [-8.0, 7.95, 8.42], [-8.0, 6.79, 10.03], [-9.6, 5.66, 10.01], [0.0, 4.53, 11.62], [-8.0, 7.92, 11.62], [-8.0, 6.79, 13.22], [0.0, 5.66, 13.22], [0.0, 4.53, 14.82], [-8.0, 7.92, 14.82], [-8.0, 6.79, 16.42], [0.0, 5.66, 16.42], [0.0, 4.53, 18.02], [-8.0, 7.92, 18.02], [-8.0, 6.79, 19.62], [0.0, 5.66, 19.62], [0.0, 4.53, 21.22], [-8.0, 7.92, 21.22], [-8.0, 6.79, 22.84], [0.0, 5.66, 22.82], [0.0, 4.55, 24.42], [-8.02, 7.9, 24.46], [-8.03, 6.8, 26.11], [-0.02, 5.67, 26.05], [-0.09, 4.55, 27.65], [-8.11, 7.94, 27.76], [-1.6, 8.13, 39.26], [-8.32, 7.22, 39.26], [-9.28, 9.03, 37.8], [-8.32, 7.22, 36.35], [-1.6, 8.13, 36.35], [-0.64, 6.32, 34.89], [-1.59, 8.13, 33.43], [-8.29, 7.18, 33.47], [-9.22, 9.01, 32.07], [-8.3, 7.2, 30.37], [-1.49, 8.13, 30.61], [-0.64, 6.29, 28.98], [-7.36, 0.89, 39.26], [-4.48, 9.03, 39.26], [-5.44, 1.79, 37.8], [-4.48, 9.03, 36.35], [-7.36, 0.89, 36.35], [-6.4, 8.13, 34.89], [-7.31, 0.89, 33.4], [-4.47, 9.03, 33.4], [-5.4, 1.79, 31.86], [-4.18, 9.04, 30.06], [-7.34, 0.87, 30.55], [-6.33, 8.12, 29.18], [-9.28, 4.51, 39.26], [-6.4, 3.6, 39.26], [-7.36, 5.41, 37.8], [-6.4, 3.6, 36.35], [-9.28, 4.51, 36.35], [-8.32, 2.7, 34.89], [-9.3, 4.5, 33.42], [-6.39, 3.59, 33.4], [-7.42, 5.36, 31.93], [-6.83, 3.54, 30.04], [-9.4, 4.54, 30.54], [-9.01, 1.85, 28.84], [-5.44, 6.32, 39.26], [-2.56, 5.41, 39.26], [-3.52, 7.22, 37.8], [-2.56, 5.41, 36.35], [-5.44, 6.32, 36.35], [-4.48, 4.51, 34.89], [-5.44, 6.31, 33.39], [-2.58, 5.45, 33.44], [-3.49, 7.25, 31.89], [-2.65, 5.42, 30.18], [-5.47, 6.27, 30.59], [-4.69, 4.4, 29.23], [-3.52, 2.7, 39.26], [-0.64, 1.79, 39.26], [-1.6, 3.6, 37.8], [-0.64, 1.79, 36.35], [-3.52, 2.7, 36.35], [-2.56, 0.89, 34.89], [-3.54, 2.7, 33.39], [-0.64, 1.8, 33.54], [-1.65, 3.64, 32.0], [-0.6, 1.8, 30.84], [-3.46, 2.65, 30.5], [-1.86, 1.18, 28.88]], "largest_force_eV_per_A": 0.117}, "run_times": ["structure search with the learned potential PET-MAD and D3 (228 atoms): 765 s on 16 vCPUs (AMD EPYC).", "r²SCAN+rVV10 potentials and edges of a bulk crystal in our DFT code (2 atoms): 6 s on 16 vCPUs (Intel Xeon).", "HSE06 band edges of a bulk crystal in our DFT code (2 atoms): 7 s on 16 vCPUs (Intel Xeon).", "r²SCAN+rVV10 relaxation of a slab in our DFT code, 7 runs (60 to 228 atoms): 63 to 4,009 s each on 16 vCPUs (AMD EPYC, Intel Xeon).", "r²SCAN+rVV10 single point of a slab in our DFT code, 2 runs (228 atoms): 702 to 1,003 s each on 60 vCPUs (Intel Xeon).", "r²SCAN+rVV10 single point of a slab in our DFT code, 3 runs (60 to 168 atoms): 196 to 336 s each on 16 vCPUs (Intel Xeon)."]}